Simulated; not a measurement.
{"formula": "LiBa2TcN4", "space_group": "P2_1/m", "property": "effective masses", "method": {"name": "r²SCAN without spin–orbit coupling or phonons, as the bare bands' conductivity masses, averaged over each edge's carriers at 300 K", "program": "The DFT code and BoltzTraP2 26.3.1", "known_error": "We have no test on bands as narrow as its holes', whose masses depend strongly on the functional, and whose real carriers often hop as small polarons, while in our tests the electrons' masses of 12 semiconductors were 8% off HSE06's."}, "notes": ["A carrier's mass is the harmonic mean over directions.", "The distance to the next band is the least at one k-point, among the states within 0.1 eV of the edge.", "Coordinates of k are in the reciprocal axes of the conventional cell.", "The remaining notes are on the crystal's structure and ground state.", "The gap in r²SCAN is typically 20 to 30% too narrow, by our tests."], "values": {"electron_mass_mₑ": 0.78, "electron_masses_by_direction_mₑ": {"along c": 0.51, "along b": 0.69, "normal to the bc plane": 2.5}, "electron_density_of_states_mass_mₑ": 0.95, "effective_density_of_conduction_states_at_300_K_per_cm3": 2.3e+19, "conduction_bottom_at": "Γ", "distance_to_the_next_conduction_band_eV": 0.98, "hole_mass_mₑ": 4.8, "hole_masses_by_direction_mₑ": {"along [101]": 3.2, "along b": 3.6, "at 8° from [10−1]": 26}, "hole_density_of_states_mass_mₑ": 8.4, "effective_density_of_valence_states_at_300_K_per_cm3": 6.1e+20, "valence_top_at": "near k = (0.37, 0, −0.27)", "distance_to_the_next_valence_band_eV": 0.0}, "structure": {"cell": {"a": 6.507, "b": 5.966, "c": 7.475, "beta": 109.51}, "sites": [["Li", "2e", 0.1526, 0.25, 0.3656], ["Ba", "2e", 0.6945, 0.25, 0.4233], ["Ba", "2e", 0.764, 0.25, 0.9464], ["Tc", "2e", 0.2065, 0.25, 0.7857], ["N", "2e", 0.37, 0.25, 0.0313], ["N", "2e", 0.38, 0.25, 0.635], ["N", "4f", 0.0316, 0.0079, 0.734]], "relaxed_in": "r²SCAN", "starting_structure": "a guess, made by putting other elements into another crystal's structure, and relaxing or resizing it with learned potentials"}, "ground_state": {"method": "r²SCAN", "program": "dft", "energy_above_hull_meV_per_atom": 0, "magnetic_order": "none"}, "notes_on_the_results": {"notes": ["The valence band comes within 0.02 eV of its top at Γ too."]}, "run_times": {"this_property": ["r²SCAN single point with band energies, 5 runs (16 atoms, 36 k-points): from 7 s (bands at 63 k-points) to 15 s (bands at 320 k-points) on 16 vCPUs (AMD EPYC), summing to 57 s.", "r²SCAN single point with band energies (16 atoms, 36 k-points, bands at 1 k-point): 13 s on 4 vCPUs (Intel Xeon).", "BoltzTraP2, band interpolation and Boltzmann transport (16 atoms, 6 bands, 574 irreducible k-points): 8 s on 4 vCPUs (AMD EPYC).", "Together these used 17 vCPU-minutes."]}}